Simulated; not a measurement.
{"series": "Adsorption of AlCl3 on hydroxylated (0001) faces of semiconductors", "what_changes": "the compound", "about": "These values are gathered from the members' own records, and the series may have further members that aren't given here. A pair of members is compared in the methods that have both. The methods disagree on it if two put it in opposite orders, each by more than any stated margin, and it's otherwise too close to tell if one is within that margin. Signs are counted likewise. A percentage is null where the mean size is within the margin. Agreement between methods doesn't show that they're right.", "quantities": [{"quantity": "adsorption energy, in eV", "methods_and_checks": ["Plane-wave PAW DFT, with one adsorbate in a periodic slab's cell. A learned potential proposed the poses, r²SCAN+rVV10 relaxed the best, and the other functionals took its lowest structure, which they relaxed again on metals and left as it was elsewhere, so another form may be lower in them. Each value is for the lowest structure found in which the adsorbate stays whole, counted from the clean slab and the free adsorbate, and is negative for binding. A member that reacted in every start, or in effect in its lowest structure, is missing. Reactions weren't searched for and no barrier was calculated, so a member with no remark on a lower product may be only metastable too. Members can also differ in their cell, as each one's coverage shows, and unlike surfaces in their slab's thickness and in how fully they're ended."], "members": [{"member": "4H-SiC(0001), with one OH on each top Si atom", "note": "1.0 per nm²; Al bonded to the surface's O at 2.04 Å, hydrogen-bonded; counted from the monomer, though its vapour can be largely dimers; its class is unchecked against measurements", "r²SCAN+rVV10": -1.77, "rev-vdW-DF2": -1.51, "RPBE-D3": -1.25, "HSE06-D3": -1.84, "ωB97M-V": -1.74}, {"member": "AlN(0001), with OH on three in four of the top Al atoms and H₂O on the rest", "note": "1.0 per nm²; Al bonded to the surface's O at 1.95 Å, hydrogen-bonded, with 1 O–H bond of the slab opened; counted from a metastable form of the clean slab; counted from the monomer, though its vapour can be largely dimers; its class is unchecked against measurements", "r²SCAN+rVV10": -2.94, "rev-vdW-DF2": -2.59, "RPBE-D3": -2.29, "HSE06-D3": -3.04, "ωB97M-V": -2.9}, {"member": "GaN(0001), with OH on three in four of the top Ga atoms and H₂O on the rest", "note": "1.0 per nm²; Al bonded to the surface's O at 1.93 Å, hydrogen-bonded, with 1 O–H bond of the slab opened; counted from a metastable form of the clean slab; counted from the monomer, though its vapour can be largely dimers; its class is unchecked against measurements", "r²SCAN+rVV10": -2.95, "rev-vdW-DF2": -2.54, "RPBE-D3": -2.22, "HSE06-D3": -3.05, "ωB97M-V": -2.93}, {"member": "hydroxylated wurtzite ZnO(0001), with 5.6 bridging OH per nm²", "note": "0.9 per nm²; Al bonded to the surface's O at 1.80 Å, with 1 Al–Cl bond much stretched, with 4 Zn–O bonds of the slab opened; counted from the monomer, though its vapour can be largely dimers; the search also met a lower product of a reaction, at -4.99 eV in r²SCAN+rVV10; its class is unchecked against measurements; its own record has a doubt", "r²SCAN+rVV10": -3.95, "rev-vdW-DF2": -3.51, "RPBE-D3": -3.5, "HSE06-D3": -4.16, "ωB97M-V": -3.96}], "agreement": {"margin": 0.05, "all methods": {"on_each_member's_sign": {"agree": 4, "disagree": 0}, "on_each_pair's_order": {"agree": 5, "disagree": 0, "too_close_to_tell": 1}}, "rev-vdW-DF2 against r²SCAN+rVV10": {"on_each_member's_sign": {"agree": 4, "disagree": 0}, "on_each_pair's_order": {"agree": 5, "disagree": 0, "too_close_to_tell": 1}, "mean_difference": 0.365, "mean_absolute_difference_as_percent_of_the_mean_size": 12.6, "mean_absolute_difference_in_changes_between_members_as_percent_of_their_mean_size": 9.2}, "RPBE-D3 against r²SCAN+rVV10": {"on_each_member's_sign": {"agree": 4, "disagree": 0}, "on_each_pair's_order": {"agree": 5, "disagree": 0, "too_close_to_tell": 1}, "mean_difference": 0.588, "mean_absolute_difference_as_percent_of_the_mean_size": 20.2, "mean_absolute_difference_in_changes_between_members_as_percent_of_their_mean_size": 14.8}, "HSE06-D3 against r²SCAN+rVV10": {"on_each_member's_sign": {"agree": 4, "disagree": 0}, "on_each_pair's_order": {"agree": 5, "disagree": 0, "too_close_to_tell": 1}, "mean_difference": -0.12, "mean_absolute_difference_as_percent_of_the_mean_size": 4.1, "mean_absolute_difference_in_changes_between_members_as_percent_of_their_mean_size": 6.4}, "ωB97M-V against r²SCAN+rVV10": {"on_each_member's_sign": {"agree": 4, "disagree": 0}, "on_each_pair's_order": {"agree": 5, "disagree": 0, "too_close_to_tell": 1}, "mean_difference": 0.02, "mean_absolute_difference_as_percent_of_the_mean_size": 0.9, "mean_absolute_difference_in_changes_between_members_as_percent_of_their_mean_size": 2.4}}}]}